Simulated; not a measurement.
{"property": "nucleation of a metal on a surface: a small cluster, flat against heaped", "metal": "Rh", "atoms": 5, "substrate": "bare θ-TaN(0001), ending in Ta", "series": ["Rh clusters on bare θ-TaN(0001), ending in Ta, by the number of atoms", "Clusters of 5 atoms on bare θ-TaN(0001), ending in Ta, by the metal", "Clusters of 5 Rh atoms, by the substrate"], "slab": "The slab was cut from the bulk crystal, with 7 atomic layers, and Ta outermost on both sides. The lowest 3 are held at the bulk's places. Its cell has 84 atoms. θ-TaN has the structure of WC, and isn't the usual hexagonal phase, ε. Barrier films are mostly cubic or amorphous.", "method": "Plane-wave PAW DFT, with a dipole correction, a 3×3 k-mesh and 0.15 eV of Gaussian smearing, from which the energies are extrapolated to none. PBEsol (cutoff 510 eV) chose the structures. r²SCAN+rVV10 (510 eV) and RPBE (510 eV) relaxed those again wherever they give a value, with no wider search. All are on r²SCAN+rVV10's lattice. In the DFT code each final energy had a search for lower electronic states with collinear spins, which doesn't try every magnetic order. There is no spin–orbit, zero-point or thermal term, and no vibrations were calculated. The free atom is in each method's lowest state, which needn't be the real atom's.", "search": "The learned potentials PET-MAD-S v1.6.0 and PET-OMat-S v1.0.0 (with D3) and a third one relaxed 470 random, grown and altered starts, and any that split or came within 4.3 Å of its periodic image was dropped. PBEsol at 450 eV on a 2×2 k-mesh shifted off Γ began to relax 16 of their low structures, and went on with 6, of which 2 had the full settings. A potential also chose some of the relaxations' steps, but every structure here ends on DFT's own forces (at most 0.06 eV/Å, or 0.08 in the other relaxed methods).", "definitions": "A cluster is heaped if an atom sits on top of others, or stands over 1.2 Å above one and clearly further from the slab, so an upright one counts. Any other is called flat, and can be tilted, puckered or even three-dimensional. Either may be a saddle. One under which a bond of the slab has parted counts apart, as reacted. Reactions, alloying and defects weren't searched for. But for their difference, the energies are of the lower of flat and heaped, and a positive binding is a gain.", "known_errors": "This method missed our own marks against measurements. In r²SCAN+rVV10, dimers' binding on metals had a median error of 47% (0.09 eV; always guessing the measured median gives 34%), too strong in 6 of 14, with the right sign in 10 of 11 changes over 0.1 eV. Lone atoms' binding, nearly all on metals, had a median error of 26% (0.53 eV; always guessing the measured median gives 15%), too strong in 21 of 26, with the right sign in 48 of 62 changes over 0.1 eV. Whether the flat cluster of six is the lower gave the observed wetting in 50 of 59 pairs, and wrongly said 'wets' in 9 and 'does not wet' in 0, while guessing that metals alone are wetted gets 50. No nitride, silica or passivated face was among these. A search of twice the effort from another seed, on 25 random pairs of this sort, ended over 0.1 eV lower for 8 of 129 structures and as much higher for 1 (by at most 1.2 eV, or 11% of that one's binding against free atoms). It found 6 forms that the first hadn't, and missed 3. With a denser mesh (and a metal one layer thicker) or a wider sheet, the binding per atom of 12 clusters of four against free atoms moved by at most 0.09 eV (2%). Heaped less flat moved by at most 0.11 eV (10% of its mean size), but for one case whose new search missed the lowest heap, by 2.0 eV.", "doubts": ["Some of these results are doubtful; see the notes after them."], "energies_eV": {"heaped less flat, for the whole cluster (positive if flat is lower)": {"PBEsol": 3.84, "r²SCAN+rVV10": 4.02, "RPBE": 3.7}, "binding per atom, against lone adatoms": {"PBEsol": -0.02, "r²SCAN+rVV10": -0.03, "RPBE": -0.13}, "binding of the last atom, against a lone adatom": {"PBEsol": 0.01, "r²SCAN+rVV10": 0.0, "RPBE": -0.13}, "energy per atom over the bulk metal": {"PBEsol": -0.83, "r²SCAN+rVV10": -0.93, "RPBE": -1.09}, "binding per atom, against free atoms": {"PBEsol": 7.51, "r²SCAN+rVV10": 6.72, "RPBE": 6.07}, "binding against two clusters, of 3 and 2 atoms": {"PBEsol": 0.06, "r²SCAN+rVV10": 0.07, "RPBE": -0.09}}, "agreement_on_the_sign": {"heaped less flat, for the whole cluster (positive if flat is lower)": "all 3 methods agree", "binding per atom, against lone adatoms": "too close to tell, as a value is within 0.04 eV of zero"}, "structures_in_PBEsol": {"surface_cell_ang": [[10.15, 0.0], [-5.07, 8.79]], "flat": {"shape": "a line", "raised_atoms": 0, "distances_between_neighbours_ang": [2.9, 2.9, 2.92, 2.92], "each_atom's_nearest_in_the_slab_ang": ["Ta 2.47, Ta 2.54, Ta 2.55", "Ta 2.47, Ta 2.56, Ta 2.58", "Ta 2.45, Ta 2.57, Ta 2.57", "Ta 2.47, Ta 2.56, Ta 2.58", "Ta 2.47, Ta 2.54, Ta 2.55"], "heights_over_the_clean_slab's_highest_atom_but_H_ang": [1.88, 1.9, 1.89, 1.9, 1.88], "largest_move_of_a_slab_atom_but_H_ang": 0.04, "bader_charge_e": -3.84, "atoms'_Hirshfeld_moments_muB": [0.0, 0.0, 0.0, 0.0, 0.0], "moment_of_the_cell_muB": 0.0, "work_function_eV": 4.03, "binding_within_the_cluster_lifted_off_and_frozen_eV": 7.08, "binding_of_that_frozen_cluster_to_the_slab_eV": 30.47, "distance_to_its_periodic_image_ang": 5.1, "atoms_from_its_middle_ang": ["Rh 0.00 -5.82 -0.01", "Rh 0.00 -2.90 0.01", "Rh 0.01 0.00 0.00", "Rh 0.00 2.90 0.01", "Rh 0.00 5.82 -0.01"], "nearest_slab_atoms_ang": ["Ta 1.61 0.00 -1.85", "Ta 1.61 2.93 -1.86", "Ta 1.61 -2.92 -1.86", "Ta 1.61 -5.87 -1.88", "Ta 1.61 5.87 -1.88", "Ta -0.96 4.38 -1.87", "Ta -0.96 -4.38 -1.87", "Ta -0.94 -7.30 -1.86", "Ta -0.94 7.31 -1.86", "Ta -0.98 1.46 -1.87", "Ta -0.98 -1.46 -1.87", "N -0.09 5.87 -3.34", "N -0.09 -5.87 -3.34", "N -0.09 -2.93 -3.33", "N -0.09 2.93 -3.33", "N -0.10 0.00 -3.34"]}, "heaped": {"shape": "three-dimensional", "raised_atoms": 1, "distances_between_neighbours_ang": [2.53, 2.53, 2.54, 2.7, 2.71, 2.71, 2.93], "each_atom's_nearest_in_the_slab_ang": ["Ta 2.51, Ta 2.54, Ta 2.64", "Ta 2.52, Ta 2.53, Ta 2.65", "Ta 2.54, Ta 2.55, Ta 2.64", "Ta 2.45, Ta 2.51, Ta 2.59", "Ta 4.26"], "heights_over_the_clean_slab's_highest_atom_but_H_ang": [1.93, 1.93, 1.94, 1.87, 3.92], "largest_move_of_a_slab_atom_but_H_ang": 0.04, "bader_charge_e": -2.8, "atoms'_Hirshfeld_moments_muB": [0.0, 0.0, 0.0, 0.0, 0.0], "moment_of_the_cell_muB": 0.0, "work_function_eV": 4.4, "binding_within_the_cluster_lifted_off_and_frozen_eV": 13.17, "binding_of_that_frozen_cluster_to_the_slab_eV": 20.53, "distance_to_its_periodic_image_ang": 5.3, "atoms_from_its_middle_ang": ["Rh 1.71 0.85 -0.39", "Rh -0.62 2.21 -0.39", "Rh -0.65 -0.50 -0.37", "Rh -0.59 -3.43 -0.45", "Rh 0.16 0.87 1.60"], "nearest_slab_atoms_ang": ["Ta 1.01 -3.50 -2.30", "Ta 1.00 -0.61 -2.31", "Ta -1.57 -2.04 -2.30", "Ta -1.57 0.89 -2.31", "Ta 1.02 2.37 -2.30", "Ta -1.53 -4.98 -2.29", "Ta 3.55 0.90 -2.29", "Ta -1.52 3.83 -2.29", "N -0.69 -3.51 -3.76", "N 1.86 0.89 -3.77", "N -0.70 2.37 -3.77"]}}, "lone_adatom": {"binding_against_the_free_atom_eV": {"PBEsol": 7.53, "r²SCAN+rVV10": 6.75, "RPBE": 6.2}, "in_PBEsol": {"each_atom's_nearest_in_the_slab_ang": ["Ta 2.50, Ta 2.51, Ta 2.51"], "heights_over_the_clean_slab's_highest_atom_but_H_ang": [1.85], "largest_move_of_a_slab_atom_but_H_ang": 0.03, "bader_charge_e": -0.83, "atoms'_Hirshfeld_moments_muB": [0.0], "moment_of_the_cell_muB": 0.0, "work_function_eV": 4.67}}, "free_atom's_unpaired_electrons": {"PBEsol": 3.0, "r²SCAN+rVV10": 3.0, "RPBE": 3.0}, "bulk_metal_cohesive_energy_eV": {"PBEsol": 6.67, "r²SCAN+rVV10": 5.79, "RPBE": 4.99}, "clean_slab_in_PBEsol": {"work_function_eV": 5.13}, "other_runs": "Those of the lone adatom, the clean slab and the other references are in this pair's record of two atoms, and each smaller cluster's in its own.", "notes_on_the_results": {"doubts": ["With 4 and 5 Rh a learned potential gave a lower structure that came too near its periodic image, such as an endless chain, so a larger cell may hold a lower and longer shape.", "The program questioned the state or energy of the flat cluster in r²SCAN+rVV10 (unconfirmed_state) and the clean slab in r²SCAN+rVV10 (lower_energy_magnetic_state, unconfirmed_state).", "The clean slab is magnetic in r²SCAN+rVV10, which may be an artefact, and the energies there include whatever of that magnetism the metal quenches."]}, "run_times": ["relaxations with a learned potential, and not DFT, 4 runs (89 atoms): 1 to 24 s each on one shared H100.", "search for a cluster's structures on the learned potential PET-MAD-S v1.6.0 (89 atoms): 442 s on 8 vCPUs (AMD EPYC).", "search for a cluster's structures on the learned potential PET-OMat-S v1.0.0 (89 atoms): 332 s on 8 vCPUs (AMD EPYC).", "PBEsol points of a first look at a cluster, in the DFT code, 6 runs (89 atoms): 245 to 471 s each on 8 vCPUs (AMD EPYC).", "PBEsol points of a first look at a cluster (first steps chosen on PET-MAD-S v1.6.0, corrected to them), in the DFT code, 4 runs (89 atoms): 352 to 516 s each on 8 vCPUs (AMD EPYC).", "PBEsol points of a first look at a cluster (first steps chosen on PET-OMat-S v1.0.0, corrected to them), in the DFT code, 6 runs (89 atoms): 339 to 978 s each on 8 vCPUs (AMD EPYC, Intel Xeon).", "PBEsol points that relax a cluster (first steps chosen on PET-OMat-S v1.0.0, corrected to them), in the DFT code, 2 runs (89 atoms): 431 to 831 s each on 8 vCPUs (AMD EPYC).", "PBEsol points that relax a cluster, with the search for lower states (first steps chosen on PET-OMat-S v1.0.0, corrected to them), in the DFT code (89 atoms): 747 s on 16 vCPUs (AMD EPYC).", "PBEsol points that relax a cluster, with the search for lower states (first steps chosen on PET-MAD-S v1.6.0, corrected to them), in the DFT code (89 atoms): 1,715 s on 16 vCPUs (Intel Xeon).", "r²SCAN+rVV10 points that relax a cluster, with the search for lower states (first steps chosen on PET-OMat-S v1.0.0, corrected to them), in the DFT code (89 atoms): 2,540 s on 16 vCPUs (AMD EPYC).", "RPBE points that relax a cluster, with the search for lower states (first steps chosen on PET-OMat-S v1.0.0, corrected to them), in the DFT code (89 atoms): 1,813 s on 16 vCPUs (Intel Xeon).", "PBEsol single points of a cluster lifted off its slab, with the search for lower states, in the DFT code, 2 runs (5 atoms): 306 to 492 s each on 8 vCPUs (AMD EPYC, Intel Xeon).", "r²SCAN+rVV10 points that relax a cluster, with the search for lower states (first steps chosen on PET-MAD-S v1.6.0, corrected to them), in the DFT code (89 atoms): 3,087 s on 16 vCPUs (AMD EPYC).", "RPBE points that relax a cluster, with the search for lower states (first steps chosen on PET-MAD-S v1.6.0, corrected to them), in the DFT code (89 atoms): 2,495 s on 16 vCPUs (Intel Xeon)."]}